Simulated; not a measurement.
{"formula": "Ca(AsF6)(BF4)", "space_group": "Pnma", "property": "orbital make-up of the electronic states", "method": {"name": "r²SCAN, with Löwdin's projections of the states", "program": "our DFT code", "known_error": "In our tests on 61 crystals, our DFT code and VASP agreed within 0.05 eV on a centre and 1 point on a share nine times in ten, but another choice of orbitals often changes a share by 10 to 60% of itself, and typically moves a centre by 0.1 eV, or by 0.3 for an early metal's d and 0.7 for a metal's p."}, "notes": ["Our DFT code projects the states on free atoms' orbitals, made orthogonal by Löwdin's method, and our own script averages over energy, so counts and shares are approximate.", "A shell's centre is the mean energy of the middle 80% of its filled states, over all its element's atoms, and its marks are the means around their 10% and 90% points. Its count includes its share of the bonds, so a formally empty shell has one too.", "What a shell has below the lowest energy that is counted, as in the 2s bands of N, O and F, is left out, so its count can be short.", "Energies are from the valence-band top, and states are counted down to −12 eV, or −17 for As 4s. A shell may have gaps between its marks, so its centre is a mean and needn't be a level. Weight in a distant band can pull a mark far out, and the centre too.", "The shares of the highest filled and the lowest empty state are means over any states that are degenerate with them. Those within 0.3 eV can differ, since a flatter band nearby can outweigh that state.", "The rest of the states lies in shells that aren't named, such as most elements' outer s, or in no orbital, as between the atoms. Most metals' empty p shells aren't projected on, so their neighbours' counts and shares take in part of that weight.", "The empty d shell of Ca is projected on for the shares, and not for the counts.", "The d shell of Ca is wide enough to take in part of the neighbours' states, so its weight in the filled states can be too high.", "The remaining notes are on the crystal's structure and ground state.", "The gap of a halide in r²SCAN is typically 25 to 35% too narrow, by our tests."], "values": {"filled_shells": {"B 2p": {"electrons_per_atom": 0.8, "centre_eV": -4.4, "lower_mark_eV": -4.7, "upper_mark_eV": -3.1}, "As 4s": {"electrons_per_atom": 0.6, "centre_eV": -8.82, "lower_mark_eV": -8.9, "upper_mark_eV": -8.7}, "As 4p": {"electrons_per_atom": 0.9, "centre_eV": -5.05, "lower_mark_eV": -5.3, "upper_mark_eV": -3.9}, "F 2p": {"electrons_per_atom": 5.6, "centre_eV": -2.07, "lower_mark_eV": -5.1, "upper_mark_eV": -0.4}}, "shares_within_0.3_eV_of_the_valence_band_top_percent": {"F 2p": 100}, "shares_within_0.3_eV_of_the_conduction_band_bottom_percent": {"As 4s": 43, "F 2p": 34, "Ca 3d": 4, "the rest": 18}, "shares_of_the_highest_filled_state_percent": {"F 2p": 100}, "shares_of_the_lowest_empty_state_percent": {"As 4s": 40, "F 2p": 31, "Ca 3d": 3, "the rest": 26}}, "structure": {"cell": {"a": 9.933, "b": 5.815, "c": 11.166}, "sites": [["Ca", "4c", 0.2323, 0.25, 0.115], ["B", "4c", 0.3612, 0.25, 0.4295], ["As", "4c", 0.4836, 0.25, 0.805], ["F", "4c", 0.0015, 0.25, 0.0704], ["F", "4c", 0.0815, 0.25, 0.8205], ["F", "4c", 0.3161, 0.25, 0.3108], ["F", "4c", 0.386, 0.25, 0.9336], ["F", "8d", 0.0843, 0.0365, 0.6309], ["F", "8d", 0.1207, 0.5385, 0.2438], ["F", "8d", 0.1875, 0.5554, 0.989]], "relaxed_in": "r²SCAN", "starting_structure": "a guess, made by putting other elements into another crystal's structure, and relaxing or resizing it with learned potentials"}, "ground_state": {"method": "r²SCAN", "program": "our DFT code", "energy_above_hull_meV_per_atom": 0, "magnetic_order": "none"}, "run_times": {"this_property": ["Our DFT code, r²SCAN single point with density of states, 2 runs (52 atoms, 45 k-points, 300-point k-mesh for the density of states): 84 s to 1.7 min each on 16 vCPUs (AMD EPYC).", "Of these, the runs added for the analysis of the shells (methods run: r²SCAN) used 27 vCPU-minutes.", "Of these, the runs added for the analysis of the band edges (methods run: r²SCAN) used 22 vCPU-minutes.", "A calculation may also rest on runs that weren't added for it."]}}